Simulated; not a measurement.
{"material": "P6₃/mmc V₂AlC(0001) on P6₃/mmc ScAl₃C₃(0001)", "family": "metals on semiconductors and insulators", "design": {"substrate": "ScAl3C3", "film": "V2AlC", "fit": 1}, "method": "One abrupt interface between two stoichiometric slabs in vacuum, at 0 K, with the film strained to the substrate. Indices are on the axes of each space group's standard setting. Each crystal was relaxed beforehand in r²SCAN+rVV10 in VASP. The learned potential PET-MAD ranked its faces and endings, and with D3 chose the arrangement, and but for magnetic metals and some other magnets set the film's thinning and inner displacements and each slab's far face, which DFT holds as they are. r²SCAN+rVV10 in our DFT code (PAW, 480 eV, dipole correction) relaxed up to 6 Å on each side of the interface, and the same atoms of each slab alone, for up to three pairs of endings. The values are those of the pair with the highest work of separation less the cost of its two cuts, which is the potential's less what the bare slabs gain in DFT. Band edges are those of the unstrained bulk crystals in HSE06, plus any spin–orbit shift from r²SCAN in VASP, lined up by the atoms' potentials in each slab's middle, and followed to the interface along any field there.", "check_against_measurements": {"summary": "The barriers were compared with published measurements on 249 pairs, whatever face was measured and with a pair's two barriers related by its measured gap, and were 0.45 eV off for electrons and 0.53 for holes (root mean square), with the largest misses on wide gaps. Their differences between two substrates under one metal beat predicting none, though for electrons only narrowly without the gaps of over 5 eV, but those between two metals on one substrate didn't: they were 0.44 eV off against 0.38, though 70% of those measured at 0.2 eV or more had the right sign. The works were compared with those of 62 pairs, mostly from liquid drops on ceramics or glass and then raised by 28% (the median by which the solid metals' calculated surface energies exceed their liquids' measured surface tensions), and were 0.76 J/m² too high on average, most of all on nitrides, SiC and diamond, and their differences were worse than predicting none (1.04 against 0.54 J/m²). The dipole is unchecked. Where two metals' barriers were calculated to differ by 0.65 eV or more, the measured difference was typically a third of that, so a ranking of metals is the calculation's, and may not hold in real contacts. The 25 electron barriers that were calculated at 0.6 eV or less, with 1.5 eV or more for holes, were 0.5 eV too low on average. About a fifth of the library was added after this comparison: most of its magnets, ordered alloys and semimetals, every crystal of over 24 atoms, and those with Pr, Nd or a noble gas. Eleven electron barriers with those metals, seven of them Cr's, were then 0.77 eV off, or 0.43 without Cr on BN, which was 2.2 eV too low. Three more were stopped unfinished.", "properties": {"electron barrier": {"bar": "missed, with an error in a change of substrate of 0.63 eV, against a bar of 0.40 and 1.31 for predicting no change", "least_change_taken_as_resolved": "0.65 eV"}, "hole barrier": {"bar": "missed, with an error in a change of substrate of 0.80 eV, against a bar of 0.40 and 1.71 for predicting no change", "least_change_taken_as_resolved": "0.8 eV"}}, "failed": {"a barrier's change between two metals on one substrate": "an error of 0.44 eV, against a bar of 0.40 and 0.38 for predicting no change", "work of separation": "an error in a change of 1.04 J/m², against a bar of 0.45 and 0.54 for predicting no change"}}, "known_limit": "Against measurements of liquid metals on crystals with a gap, this method's works of separation did worse than predicting no change. They are those of ideal, clean faces, and can be many times the measured ones, above all on diamond, SiC and nitrides.", "warnings": ["Nothing tests how far the two crystals would react in time, or whether this interface could be grown. Other faces, endings or oxygen contents can give very different values."], "caution": "Some of these results are doubtful; see the notes after them.", "substrate": {"formula": "ScAl3C3", "space_group": "P6_3/mmc", "lattice_lengths_A": [3.342, 3.342, 16.691], "face": "(0001)", "cells_in_the_ending": 2, "outer_planes_before_relaxing": "Sc, C₂ at 1.5 Å, Al₂ at 2.2 Å", "on_the_relaxed_bare_face": "each element's outermost atom lies at a depth of 0.0 Å for Sc, 1.0 Å for C and 1.7 Å for Al", "hse06_gap_eV": 0.73, "r2scan_rvv10_gap_without_spin_orbit_coupling_eV": 0.26, "spin_orbit_coupling_included": false, "bare_ionisation_energy_eV": 2.17, "bare_electron_affinity_eV": 1.44}, "film": {"formula": "V2AlC", "space_group": "P6_3/mmc", "lattice_lengths_A": [2.88, 2.88, 13.097], "face": "(0001)", "cells_in_the_ending": 1, "outer_planes_before_relaxing": "V, C at 1.1 Å, V at 2.3 Å", "on_the_relaxed_bare_face": "each element's outermost atom lies at a depth of 0.0 Å for V, 1.0 Å for C and 4.3 Å for Al", "note": "The lattice lengths are the unstrained crystal's, and the bare levels the strained film's.", "bare_work_function_eV": 4.89}, "fit": "8 cells of V₂AlC(0001) on 6 of ScAl₃C₃(0001), with [11-20] along [01-10], in 58.1 Å² and 190 atoms; the film is strained by +0.5% and +0.5% in the plane and −0.3% along its normal", "values": {"electron_barrier_eV": 0.94, "hole_barrier_eV": -0.21, "work_of_separation_J_per_m2": 1.56, "shortest_distance_across_A": 2.74, "interface_dipole_eV": 2.51}, "standard_errors": {"electron_barrier_eV": 0.21, "hole_barrier_eV": 0.21, "interface_dipole_eV": 0.21}, "definitions": {"electron_barrier_eV": "The substrate's conduction edge less the Fermi level.", "hole_barrier_eV": "The Fermi level less the substrate's valence edge.", "work_of_separation_J_per_m2": "The energy to part the interface into two relaxed slabs, with the film still strained.", "shortest_distance_across_A": "The shortest distance between an atom of the substrate and one of the film.", "interface_dipole_eV": "How far joining raises the film's levels against the substrate's, from where a common vacuum level puts them.", "standard_errors": "Rough allowances for tied endings, a field in a slab, charge in r²SCAN's bands or a semimetal's gap on the k-mesh. They aren't statistical, and leave out the method's own error."}, "search": ["the learned potential PET-MAD, with D3's dispersion, relaxed 32 placings of 2 pairs of endings, and has a work of separation of 2.03 J/m² for this one", "ScAl₃C₃(0001) is made neutral by a partly filled outer plane, and ends, before relaxing and in 2 cells of its face, in Sc, C₂ at 1.5 Å, Al₂ at 2.2 Å", "V₂AlC ends, before relaxing and in one cell of its face, in V, C at 1.1 Å, V at 2.3 Å"], "other_endings": ["in the same DFT with V₂AlC ending in Al, V at 2.1 Å, which ranks 0.28 J/m² behind: electron barrier 0.94 eV, hole barrier −0.21 eV, dipole +1.88 eV and work of separation 1.22 J/m², with a bare work function of 4.26 eV for V₂AlC and Al–Sc nearest across (its joined cell's furthest atom, of Sc, moved 0.36 Å; less sure, for charge in r²SCAN's own bands, a negative barrier and states deep in a bare slab's gap)"], "bonding": "shortest distance across 2.74 Å (V–Sc, the film's atom first); contacts within 1.17 times their covalent radii and 0.7 Å of both atoms' shortest: V–Sc 12.1 per nm² at 2.74–3.28 Å", "structure": {"cell_A": [[-5.014, -2.895, 0.0], [5.014, -8.684, 0.0], [0.0, 0.0, 51.2]], "symbols": "Sc C C Al Al Al C Al C Al Al C C Sc Sc C C Al Al Al C Al C Al Al C C Sc Sc C C Al Al Al C Al C Al Al C C Sc Sc C C Al Al Al C Al C Al Al C C Sc Sc C C Al Al Al C Al C Al Al C C Sc Sc C C Al Al Al C Al C Al Al C C Sc Sc C C Al Al Al C Al C Al Al C C Sc Sc C C Al Al Al C Al C Al Al C C Sc Sc C C Al Al Al C Al C Al Al C C Sc Al V C V Al V C V Al V C V Al V C V Al V C V Al V C V Al V C V Al V C V Al V C V Al V C V Al V C V Al V C V Al V C V Al V C V Al V C V Al V C V", "substrate_atoms": 126, "positions_from_the_learned_potential_A": [[-1.55, -8.61, 6.69], [1.76, -4.77, 7.74], [-0.09, -7.77, 7.94], [-0.1, -3.92, 8.34], [-1.58, -6.7, 8.59], [1.66, -4.83, 10.46], [0.0, -3.86, 10.46], [0.0, -7.72, 10.5], [-1.68, -6.76, 10.55], [0.0, -3.86, 12.52], [-1.67, -6.75, 12.52], [1.67, -4.82, 13.23], [0.0, -7.72, 13.23], [3.34, -5.79, 14.69], [0.0, -5.79, 14.69], [0.0, -3.86, 16.14], [-1.67, -6.75, 16.14], [1.67, -4.82, 16.85], [0.0, -7.72, 16.85], [0.0, -3.86, 18.86], [1.67, -4.82, 18.86], [-1.67, -6.75, 18.86], [0.0, -7.72, 18.86], [1.67, -4.82, 20.87], [0.0, -7.72, 20.87], [0.0, -3.86, 21.57], [-1.67, -6.75, 21.57], [3.34, -5.79, 23.03], [0.0, -5.79, 23.03], [1.67, -4.82, 24.49], [0.0, -7.72, 24.49], [0.0, -3.86, 25.2], [-1.67, -6.75, 25.2], [1.69, -4.82, 27.31], [-0.0, -3.85, 27.17], [-0.01, -7.71, 27.3], [-1.68, -6.74, 27.22], [0.09, -3.76, 29.17], [-1.74, -6.81, 29.34], [1.62, -4.88, 29.69], [0.04, -7.7, 29.9], [0.1, -5.71, 31.03], [-3.22, -5.72, 6.69], [0.09, -1.88, 7.74], [-1.76, -4.87, 7.94], [-1.77, -1.02, 8.34], [-3.25, -3.8, 8.59], [-0.01, -1.94, 10.46], [-1.67, -0.97, 10.46], [-1.67, -4.82, 10.5], [-3.35, -3.87, 10.55], [-1.67, -0.96, 12.52], [-3.34, -3.86, 12.52], [0.0, -1.93, 13.23], [-1.67, -4.82, 13.23], [1.67, -2.89, 14.69], [-1.67, -2.89, 14.69], [-1.67, -0.96, 16.14], [-3.34, -3.86, 16.14], [0.0, -1.93, 16.85], [-1.67, -4.82, 16.85], [-1.67, -0.96, 18.86], [0.0, -1.93, 18.86], [-3.34, -3.86, 18.86], [-1.67, -4.82, 18.86], [0.0, -1.93, 20.87], [-1.67, -4.82, 20.87], [-1.67, -0.96, 21.57], [-3.34, -3.86, 21.57], [1.67, -2.89, 23.03], [-1.67, -2.89, 23.03], [0.0, -1.93, 24.49], [-1.67, -4.82, 24.49], [-1.67, -0.96, 25.2], [-3.34, -3.86, 25.2], [0.01, -1.93, 27.09], [-1.69, -1.0, 27.16], [-1.68, -4.82, 27.43], [-3.35, -3.89, 27.24], [-1.53, -0.92, 29.14], [-3.48, -3.95, 29.34], [-0.08, -1.97, 29.91], [-1.61, -4.78, 29.77], [-1.67, -2.87, 31.05], [0.12, -11.51, 6.69], [3.44, -7.67, 7.74], [1.58, -10.66, 7.94], [1.57, -6.81, 8.34], [0.09, -9.59, 8.59], [3.33, -7.73, 10.46], [1.67, -6.76, 10.46], [-3.34, -1.93, 10.5], [-0.01, -9.65, 10.55], [1.67, -6.75, 12.52], [0.0, -9.65, 12.52], [3.34, -7.72, 13.23], [1.67, -10.61, 13.23], [0.0, 0.0, 14.69], [1.67, -8.68, 14.69], [1.67, -6.75, 16.14], [0.0, -9.65, 16.14], [3.34, -7.72, 16.85], [1.67, -10.61, 16.85], [1.67, -6.75, 18.86], [3.34, -7.72, 18.86], [0.0, -9.65, 18.86], [1.67, -10.61, 18.86], [3.34, -7.72, 20.87], [1.67, -10.61, 20.87], [1.67, -6.75, 21.57], [0.0, -9.65, 21.57], [0.0, 0.0, 23.03], [1.67, -8.68, 23.03], [3.34, -7.72, 24.49], [1.67, -10.61, 24.49], [1.67, -6.75, 25.2], [0.0, -9.65, 25.2], [3.34, -7.73, 27.24], [1.67, -6.76, 27.17], [1.64, -10.62, 27.44], [-0.0, -9.62, 27.22], [1.75, -6.71, 29.15], [-0.12, -9.69, 29.33], [3.24, -7.76, 29.7], [-3.27, -1.91, 29.75], [1.76, -8.67, 31.01], [-1.7, -8.42, 44.51], [2.47, -6.98, 42.3], [-0.87, -9.87, 41.19], [-1.71, -8.43, 40.06], [2.47, -6.98, 37.92], [-1.7, -8.44, 35.75], [-0.85, -9.88, 34.57], [2.45, -6.98, 33.55], [-1.7, -5.53, 44.51], [-2.54, -6.98, 42.3], [-0.87, -6.98, 41.19], [-1.71, -5.53, 40.06], [-2.54, -6.98, 37.92], [-1.72, -5.54, 35.78], [-0.89, -7.0, 34.65], [-2.54, -7.0, 33.51], [0.81, -6.98, 44.51], [-0.03, -8.43, 42.3], [1.64, -8.43, 41.19], [0.8, -6.98, 40.06], [-0.03, -8.43, 37.92], [0.81, -6.99, 35.78], [1.63, -8.42, 34.65], [-0.02, -8.4, 33.53], [0.81, -4.08, 44.51], [-0.03, -5.53, 42.3], [1.64, -5.53, 41.19], [0.8, -4.08, 40.06], [-0.03, -5.53, 37.92], [0.82, -4.08, 35.78], [1.66, -5.53, 34.65], [-0.05, -5.5, 33.69], [-4.2, -4.08, 44.51], [-0.03, -2.64, 42.3], [-3.38, -5.53, 41.19], [-4.21, -4.08, 40.06], [-0.03, -2.64, 37.92], [-4.21, -4.09, 35.76], [-3.37, -5.56, 34.64], [-0.0, -2.65, 33.53], [0.81, -9.87, 44.51], [-0.03, -11.32, 42.3], [-3.38, -2.64, 41.19], [0.8, -9.87, 40.06], [-0.03, -11.32, 37.92], [0.79, -9.89, 35.74], [-3.39, -2.65, 34.63], [-0.02, -11.35, 33.47], [-1.7, -2.63, 44.51], [-2.54, -4.09, 42.3], [-0.87, -4.08, 41.19], [-1.71, -2.64, 40.06], [-2.54, -4.09, 37.92], [-1.7, -2.62, 35.76], [-0.88, -4.05, 34.67], [-2.55, -4.1, 33.59], [3.32, -8.42, 44.51], [2.47, -9.87, 42.3], [-0.87, -1.19, 41.19], [3.31, -8.43, 40.06], [2.47, -9.87, 37.92], [3.33, -8.41, 35.74], [-0.85, -1.19, 34.62], [2.48, -9.88, 33.6]], "relaxed_positions_A": [[-1.55, -8.61, 6.69], [1.76, -4.77, 7.74], [-0.09, -7.77, 7.94], [-0.1, -3.92, 8.34], [-1.58, -6.7, 8.59], [1.66, -4.83, 10.46], [0.0, -3.86, 10.46], [0.0, -7.72, 10.5], [-1.68, -6.76, 10.55], [0.0, -3.86, 12.52], [-1.67, -6.75, 12.52], [1.67, -4.82, 13.23], [0.0, -7.72, 13.23], [3.34, -5.79, 14.69], [0.0, -5.79, 14.69], [0.0, -3.86, 16.14], [-1.67, -6.75, 16.14], [1.67, -4.82, 16.85], [0.0, -7.72, 16.85], [0.0, -3.86, 18.86], [1.67, -4.82, 18.86], [-1.67, -6.75, 18.86], [0.0, -7.72, 18.86], [1.67, -4.82, 20.87], [0.0, -7.72, 20.87], [0.0, -3.86, 21.57], [-1.67, -6.75, 21.57], [3.34, -5.79, 23.03], [0.0, -5.79, 23.03], [1.67, -4.82, 24.49], [0.0, -7.72, 24.49], [0.0, -3.86, 25.2], [-1.67, -6.75, 25.2], [1.67, -4.82, 27.3], [-0.01, -3.85, 27.17], [-0.01, -7.73, 27.26], [-1.67, -6.76, 27.22], [0.1, -3.76, 29.16], [-1.75, -6.83, 29.34], [1.59, -4.88, 29.71], [0.05, -7.7, 29.95], [0.08, -5.73, 31.03], [-3.22, -5.72, 6.69], [0.09, -1.88, 7.74], [-1.76, -4.87, 7.94], [-1.77, -1.02, 8.34], [-3.25, -3.8, 8.59], [-0.01, -1.94, 10.46], [-1.67, -0.97, 10.46], [-1.67, -4.82, 10.5], [-3.35, -3.87, 10.55], [-1.67, -0.96, 12.52], [-3.34, -3.86, 12.52], [0.0, -1.93, 13.23], [-1.67, -4.82, 13.23], [1.67, -2.89, 14.69], [-1.67, -2.89, 14.69], [-1.67, -0.96, 16.14], [-3.34, -3.86, 16.14], [0.0, -1.93, 16.85], [-1.67, -4.82, 16.85], [-1.67, -0.96, 18.86], [0.0, -1.93, 18.86], [-3.34, -3.86, 18.86], [-1.67, -4.82, 18.86], [0.0, -1.93, 20.87], [-1.67, -4.82, 20.87], [-1.67, -0.96, 21.57], [-3.34, -3.86, 21.57], [1.67, -2.89, 23.03], [-1.67, -2.89, 23.03], [0.0, -1.93, 24.49], [-1.67, -4.82, 24.49], [-1.67, -0.96, 25.2], [-3.34, -3.86, 25.2], [0.01, -1.93, 27.09], [-1.66, -0.97, 27.17], [-1.67, -4.83, 27.43], [-3.35, -3.87, 27.23], [-1.53, -0.93, 29.17], [-3.48, -3.94, 29.32], [-0.08, -1.98, 29.94], [-1.62, -4.8, 29.81], [-1.68, -2.9, 31.04], [0.12, -11.51, 6.69], [3.44, -7.67, 7.74], [1.58, -10.66, 7.94], [1.57, -6.81, 8.34], [0.09, -9.59, 8.59], [3.33, -7.73, 10.46], [1.67, -6.76, 10.46], [-3.34, -1.93, 10.5], [-0.01, -9.65, 10.55], [1.67, -6.75, 12.52], [0.0, -9.65, 12.52], [3.34, -7.72, 13.23], [1.67, -10.61, 13.23], [0.0, 0.0, 14.69], [1.67, -8.68, 14.69], [1.67, -6.75, 16.14], [0.0, -9.65, 16.14], [3.34, -7.72, 16.85], [1.67, -10.61, 16.85], [1.67, -6.75, 18.86], [3.34, -7.72, 18.86], [0.0, -9.65, 18.86], [1.67, -10.61, 18.86], [3.34, -7.72, 20.87], [1.67, -10.61, 20.87], [1.67, -6.75, 21.57], [0.0, -9.65, 21.57], [0.0, 0.0, 23.03], [1.67, -8.68, 23.03], [3.34, -7.72, 24.49], [1.67, -10.61, 24.49], [1.67, -6.75, 25.2], [0.0, -9.65, 25.2], [3.35, -7.72, 27.25], [1.66, -6.76, 27.16], [1.67, -10.62, 27.42], [0.0, -9.65, 27.23], [1.75, -6.72, 29.15], [-0.11, -9.69, 29.33], [3.26, -7.77, 29.76], [-3.29, -1.9, 29.81], [1.75, -8.67, 31.03], [-1.69, -8.41, 44.59], [2.48, -6.97, 42.38], [-0.87, -9.86, 41.27], [-1.7, -8.42, 40.14], [2.47, -6.97, 38.0], [-1.69, -8.43, 35.83], [-0.86, -9.87, 34.62], [2.44, -6.97, 33.62], [-1.69, -5.52, 44.59], [-2.54, -6.97, 42.38], [-0.87, -6.97, 41.27], [-1.7, -5.52, 40.14], [-2.54, -6.97, 38.0], [-1.72, -5.52, 35.86], [-0.88, -6.98, 34.73], [-2.53, -6.99, 33.63], [0.81, -6.96, 44.59], [-0.03, -8.42, 42.38], [1.64, -8.41, 41.27], [0.8, -6.97, 40.14], [-0.03, -8.42, 38.0], [0.81, -6.98, 35.86], [1.63, -8.4, 34.72], [-0.01, -8.36, 33.61], [0.81, -4.07, 44.59], [-0.03, -5.52, 42.38], [1.64, -5.52, 41.27], [0.8, -4.07, 40.14], [-0.03, -5.52, 38.0], [0.81, -4.06, 35.86], [1.66, -5.52, 34.73], [-0.05, -5.49, 33.76], [-4.2, -4.07, 44.59], [-0.03, -2.63, 42.38], [-3.37, -5.52, 41.27], [-4.21, -4.07, 40.14], [-0.03, -2.63, 38.0], [-4.22, -4.07, 35.82], [-3.37, -5.54, 34.69], [-0.04, -2.64, 33.62], [0.81, -9.86, 44.59], [-0.03, -11.31, 42.38], [-3.37, -2.63, 41.27], [0.8, -9.86, 40.14], [-0.03, -11.31, 38.0], [0.79, -9.86, 35.82], [-3.39, -2.64, 34.69], [-0.02, -11.34, 33.57], [-1.69, -2.62, 44.59], [-2.54, -4.07, 42.38], [-0.87, -4.07, 41.27], [-1.7, -2.63, 40.14], [-2.54, -4.07, 38.0], [-1.71, -2.61, 35.85], [-0.88, -4.04, 34.77], [-2.5, -4.09, 33.67], [3.32, -8.41, 44.59], [2.48, -9.86, 42.38], [-0.87, -1.18, 41.27], [3.31, -8.42, 40.14], [2.47, -9.86, 38.0], [3.32, -8.4, 35.82], [-0.86, -1.17, 34.68], [2.46, -9.86, 33.68]], "largest_force_eV_per_A": 0.06}, "notes_on_the_results": {"warnings": ["Alone, the slab of ScAl₃C₃ has states deep in its gap, as a face that isn't fully reconstructed does. Its bare levels, the dipole and the work may therefore be far from a real surface's, and so may the line-up where the crystals hardly bond.", "The Fermi level has reached r²SCAN's own valence band, whose carriers hold it back, so the barriers are less sure. The edges are read just behind the relaxed atoms.", "A negative barrier's size isn't reliable, since the edges were corrected after the charge had settled, and the k-mesh misses the band's extremum. It means that there is little or no barrier, and that the other is about the gap."]}, "run_times": ["structure search with the learned potential PET-MAD and D3 (190 atoms): 410 s on 16 vCPUs (AMD EPYC).", "r²SCAN+rVV10 potentials and edges of a bulk crystal in our DFT code (14 atoms): 11 s on 16 vCPUs (Intel Xeon).", "HSE06 band edges of a bulk crystal in our DFT code (14 atoms): 7 s on 16 vCPUs (AMD EPYC).", "r²SCAN+rVV10 relaxation of a slab in our DFT code, 3 runs (126 to 190 atoms): 465 to 2,605 s each on 16 vCPUs (AMD EPYC).", "r²SCAN+rVV10 single point of a slab in our DFT code, 3 runs (126 to 190 atoms): 532 to 3,650 s each on 16 vCPUs (AMD EPYC, Intel Xeon).", "r²SCAN+rVV10 relaxation of a slab in our DFT code, 2 runs (64 atoms): 52 to 53 s each on 16 vCPUs (AMD EPYC).", "r²SCAN+rVV10 single point of a slab in our DFT code, 2 runs (64 atoms): 65 to 113 s each on 16 vCPUs (Intel Xeon)."]}